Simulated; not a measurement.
{"formula": "Cm", "space_group": "Fm-3m", "property": "magnetic ground state among collinear orders", "method": {"name": "r²SCAN", "program": "dft", "known_error": "On compounds of Ce, Yb and the actinides in our tests, it told rightly whether a magnet has a net moment or is an antiferromagnet in 29 of 41, and gave moments to 30 of 43 that have no magnetic order."}, "notes": ["The moments are spins alone, and a site's is that within a sphere whose radius is about 0.4 of its atom's shortest bond.", "The values with spin–orbit coupling rest on a further run, with no atom moved and the spins started along c. All the others leave it out.", "r²SCAN can choose the wrong magnetic order in a metal."], "caution": "Some of these results are doubtful; see the notes after them.", "structure": {"cell": {"a": 4.999}, "sites": [["Cm", "4a", 0, 0, 0]], "relaxed_in": "r²SCAN", "starting_structure": "a guess, made by putting other elements into another crystal's structure, with its cell estimated from like compounds, by learned potentials and a fit to DFT's volumes"}, "values": {"magnetic_order": "antiferromagnetic", "kind_of_order_is_decided_in_this_method": true, "net_moment_μB_per_formula_unit": 0.0, "site_moments_μB": {"Cm": [7.28, -7.28]}, "with_spin_orbit": {"sizes_of_spin_moments_μB": {"Cm": 7.1}}, "without_it_on_the_same_k_points": {"sizes_of_spin_moments_μB": {"Cm": 7.28}}, "list_of_orders": [{"order": "the ground state's order (spins opposed in 2/3 of the Cm–Cm pairs at 3.63 Å and 1/3 at 5.13 Å)", "energy_meV_per_magnetic_atom": -109}, {"order": "spins opposed in half of the Cm–Cm pairs at 3.63 Å and all at 5.13 Å", "energy_meV_per_magnetic_atom": -84}, {"order": "spins opposed in 2/3 of the Cm–Cm pairs at 3.63 Å and none at 5.13 Å", "energy_meV_per_magnetic_atom": -75}, {"order": "spins opposed in 1/4 of the Cm–Cm pairs at 3.63 Å and half at 5.13 Å", "energy_meV_per_magnetic_atom": -30}, {"order": "parallel spins", "energy_meV_per_magnetic_atom": 0}]}, "ground_state": {"method": "r²SCAN", "program": "dft", "energy_above_hull_meV_per_atom": 0}, "notes_on_the_results": {"notes": ["By their coarse meshes of k-points, the list's energies can be several meV off.", "Spins are opposed in 2/3 of the Cm–Cm pairs at 3.54 Å and in 1/3 at 5.00 Å.", "This is the lowest state found from five collinear starts. The list's distances and energies, per Cm, are from rougher runs with fewer k-points, on the structure relaxed from parallel spins. With the two compared states relaxed and with the full k-points, this state lies 128 meV per Cm below parallel spins.", "In its magnetic order, a distortion strains the crystal by up to 0.8%, which is averaged out in the structure that is given."]}}